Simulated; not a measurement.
{"series": "Single impacts of Ar on bare Si(100), with buckled dimers (p(2×2)), after adding 10.2 Cl per nm², along the normal, aimed at a point 0.1 Å from the middle of the widest gap between the top atoms", "what_changes": "the impact's energy", "about": "These values are gathered from the members' own records, and the series may have further members that aren't given here. A pair of members is compared in the methods that have both. The methods disagree on it if two put it in opposite orders, each by more than any stated margin, and it's otherwise too close to tell if one is within that margin. Signs are counted likewise. A percentage is null where the mean size is within the margin. Agreement between methods doesn't show that they're right.", "quantities": [{"quantity": "the share of its energy that the projectile takes away, in %", "methods_and_checks": ["Each value is from one trajectory of a neutral atom into a slab at rest, by Born–Oppenheimer dynamics in VASP in the functional that is named. It hasn't been checked against measurements. The periodic cells are small, which can change what leaves and the damage. Such cells were tested against much larger ones with Ar, on a learned potential. Where either cell lost an atom off its top, both lost as many in about 70%. The counts of broken bonds differed by 28% of their mean. Bonds are judged by distance."], "members": [{"member": "15 eV", "note": "In r²SCAN: The Ar is reflected, and keeps 0.48 eV (3.2% of its energy). Nothing else leaves within 495 fs. Once relaxed, atoms of the slab that have moved by over 1 Å: 1 Cl (it began 1.1 Å beneath the host's top). The furthest move is 4.21 Å. Bonds between its remaining atoms that are broken: 1 Si–Cl and 1 Si–Si. New ones: 2 Si–Cl (2.21 to 2.24 Å).", "r²SCAN": 3.2}, {"member": "25 eV", "note": "In r²SCAN: The Ar is reflected, and keeps 0.60 eV (2.4% of its energy). Nothing else leaves within 462 fs. Once relaxed, atoms of the slab that have moved by over 1 Å: 1 Si and 1 Cl (the deepest began 5.6 Å beneath the host's top). The furthest move is 7.38 Å. Bonds between its remaining atoms that are broken: 1 Si–Cl and 1 Si–Si. New ones: 2 Si–Cl (2.14 to 2.24 Å).", "r²SCAN": 2.4}, {"member": "35 eV", "note": "In r²SCAN: The Ar is reflected, and keeps 0.51 eV (1.5% of its energy). Nothing else leaves within 371 fs. Once relaxed, atoms of the slab that have moved by over 1 Å: 3 Si and 1 Cl (the deepest began 9.6 Å beneath the host's top). The furthest move is 8.98 Å. Bonds between its remaining atoms that are broken: 3 Si–Si and 1 Si–Cl. New ones: 2 Si–Cl and 2 Si–Si (2.20 to 2.51 Å).", "r²SCAN": 1.5}, {"member": "50 eV", "note": "In r²SCAN: The Ar is reflected, and keeps 0.27 eV (0.5% of its energy). Nothing else leaves within 530 fs. Once relaxed, atoms of the slab that have moved by over 1 Å: 3 Si and 1 Cl (the deepest began 8.3 Å beneath the host's top). The furthest move is 8.22 Å. Bonds between its remaining atoms that are broken: 7 Si–Si and 1 Si–Cl. New ones: 10 Si–Si and 1 Si–Cl (2.12 to 2.57 Å). Its own record lists a doubt.", "r²SCAN": 0.5}]}, {"quantity": "the projectile's greatest depth beneath the host's highest atom, in Å", "methods_and_checks": ["Each value is from one trajectory of a neutral atom into a slab at rest, by Born–Oppenheimer dynamics in VASP in the functional that is named. It hasn't been checked against measurements."], "members": [{"member": "15 eV", "r²SCAN": -0.23}, {"member": "25 eV", "r²SCAN": 0.0}, {"member": "35 eV", "r²SCAN": 0.18}, {"member": "50 eV", "note": "Its own record lists a doubt.", "r²SCAN": 0.48}]}, {"quantity": "the greatest kinetic energy of any of the slab's atoms, in eV", "methods_and_checks": ["Each value is from one trajectory of a neutral atom into a slab at rest, by Born–Oppenheimer dynamics in VASP in the functional that is named. It hasn't been checked against measurements."], "members": [{"member": "15 eV", "r²SCAN": 7.13}, {"member": "25 eV", "r²SCAN": 13.88}, {"member": "35 eV", "r²SCAN": 21.45}, {"member": "50 eV", "note": "Its own record lists a doubt.", "r²SCAN": 33.74}]}, {"quantity": "the potential energy at the step with the greatest force on the projectile, in eV", "methods_and_checks": ["Single points in VASP on structures from one r²SCAN trajectory for each member, counted from the slab at rest and the projectile far away. All the methods share those structures, and what an impact leaves is partly chance, so their agreement doesn't make a jump between members a trend. No such energy has been checked against a measurement."], "members": [{"member": "15 eV", "r²SCAN": 8.17, "r²SCAN+rVV10": 8.06, "PBEsol": 7.6, "RPBE": 8.32}, {"member": "25 eV", "r²SCAN": 13.2, "r²SCAN+rVV10": 13.09, "PBEsol": 12.42, "RPBE": 13.28}, {"member": "35 eV", "r²SCAN": 18.14, "r²SCAN+rVV10": 18.01, "PBEsol": 17.2, "RPBE": 18.18}, {"member": "50 eV", "note": "Its own record lists a doubt.", "r²SCAN": 25.44, "r²SCAN+rVV10": 25.3, "PBEsol": 24.32, "RPBE": 25.46}], "agreement": {"margin": 0.2, "all methods": {"on_each_member's_sign": {"agree": 4, "disagree": 0}, "on_each_pair's_order": {"agree": 6, "disagree": 0}}, "r²SCAN+rVV10 against r²SCAN": {"on_each_member's_sign": {"agree": 4, "disagree": 0}, "on_each_pair's_order": {"agree": 6, "disagree": 0}, "mean_difference": -0.122, "mean_absolute_difference_as_percent_of_the_mean_size": 0.8, "mean_absolute_difference_in_changes_between_members_as_percent_of_their_mean_size": 0.2}, "PBEsol against r²SCAN": {"on_each_member's_sign": {"agree": 4, "disagree": 0}, "on_each_pair's_order": {"agree": 6, "disagree": 0}, "mean_difference": -0.853, "mean_absolute_difference_as_percent_of_the_mean_size": 5.3, "mean_absolute_difference_in_changes_between_members_as_percent_of_their_mean_size": 3.2}, "RPBE against r²SCAN": {"on_each_member's_sign": {"agree": 4, "disagree": 0}, "on_each_pair's_order": {"agree": 6, "disagree": 0}, "mean_difference": 0.0725, "mean_absolute_difference_as_percent_of_the_mean_size": 0.4, "mean_absolute_difference_in_changes_between_members_as_percent_of_their_mean_size": 0.8}}}, {"quantity": "the lasting energy of the relaxed slab and of all that left it, in eV", "methods_and_checks": ["Single points in VASP on structures from one r²SCAN trajectory for each member, counted from the slab at rest and the projectile far away. All the methods share those structures, and what an impact leaves is partly chance, so their agreement doesn't make a jump between members a trend. No such energy has been checked against a measurement. The periodic cells are small, which can change what leaves and the damage. Such cells were tested against much larger ones with Ar, on a learned potential. Where either cell lost an atom off its top, both lost as many in about 70%. The counts of broken bonds differed by 28% of their mean. Bonds are judged by distance."], "members": [{"member": "15 eV", "note": "One k-point couples the damage to its periodic images, so each method's value includes +0.20 eV, by which a shifted 2×2 mesh changes r²SCAN's on the same structures.", "r²SCAN": 2.65, "r²SCAN+rVV10": 2.6, "PBEsol": 2.22, "RPBE": 2.7}, {"member": "25 eV", "note": "One k-point couples the damage to its periodic images, so each method's value includes +0.21 eV, by which a shifted 2×2 mesh changes r²SCAN's on the same structures.", "r²SCAN": 4.57, "r²SCAN+rVV10": 4.46, "PBEsol": 3.79, "RPBE": 4.49}, {"member": "35 eV", "note": "One k-point couples the damage to its periodic images, so each method's value includes +0.47 eV, by which a shifted 2×2 mesh changes r²SCAN's on the same structures.", "r²SCAN": 5.83, "r²SCAN+rVV10": 5.71, "PBEsol": 4.82, "RPBE": 5.65}, {"member": "50 eV", "note": "One k-point couples the damage to its periodic images, so each method's value includes +0.73 eV, by which a shifted 2×2 mesh changes r²SCAN's on the same structures. Its own record lists a doubt.", "r²SCAN": 11.27, "r²SCAN+rVV10": 11.08, "PBEsol": 9.36, "RPBE": 10.64}], "agreement": {"margin": 0.3, "all methods": {"on_each_member's_sign": {"agree": 4, "disagree": 0}, "on_each_pair's_order": {"agree": 6, "disagree": 0}}, "r²SCAN+rVV10 against r²SCAN": {"on_each_member's_sign": {"agree": 4, "disagree": 0}, "on_each_pair's_order": {"agree": 6, "disagree": 0}, "mean_difference": -0.117, "mean_absolute_difference_as_percent_of_the_mean_size": 1.9, "mean_absolute_difference_in_changes_between_members_as_percent_of_their_mean_size": 1.6}, "PBEsol against r²SCAN": {"on_each_member's_sign": {"agree": 4, "disagree": 0}, "on_each_pair's_order": {"agree": 6, "disagree": 0}, "mean_difference": -1.03, "mean_absolute_difference_as_percent_of_the_mean_size": 17.0, "mean_absolute_difference_in_changes_between_members_as_percent_of_their_mean_size": 17.2}, "RPBE against r²SCAN": {"on_each_member's_sign": {"agree": 4, "disagree": 0}, "on_each_pair's_order": {"agree": 6, "disagree": 0}, "mean_difference": -0.21, "mean_absolute_difference_as_percent_of_the_mean_size": 3.9, "mean_absolute_difference_in_changes_between_members_as_percent_of_their_mean_size": 7.9}}}]}